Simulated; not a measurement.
{"formula": "VSe2", "space_group": "P-6m2", "property": "effective masses", "method": {"name": "r²SCAN+rVV10 without spin–orbit coupling or phonons, as the bare bands' conductivity masses, averaged over each edge's carriers at 300 K", "program": "The DFT code and BoltzTraP2 26.3.1", "known_error": "We have no test on magnets, whose masses depend strongly on the functional."}, "notes": ["A carrier's mass is the harmonic mean over directions.", "The distance to the next band is the least at one k-point, among the states within 0.1 eV of the edge.", "A density-of-states mass is that of one band with both spins which would hold as many carriers.", "The moments are held in their order, which a real crystal may have lost at 300 K. Another order, even of nearly the same energy, can halve or double a heavy mass.", "Values are capped at 50 mₑ. A heavier mass is only rough, and the interpolation's noise can make it far too light.", "The remaining notes are on the crystal's structure and ground state.", "r²SCAN+rVV10 can choose the wrong magnetic order, or give one to a crystal that really has none."], "caution": "Some of these results are doubtful; see the notes after them.", "structure": {"cell": {"a": 3.337, "c": 25.548}, "sites": [["V", "1a", 0, 0, 0], ["V", "1d", "1/3", "2/3", 0.5], ["V", "2g", 0, 0, 0.2498], ["Se", "2g", 0, 0, 0.4381], ["Se", "2h", "1/3", "2/3", 0.0619], ["Se", "2i", "2/3", "1/3", 0.188], ["Se", "2i", "2/3", "1/3", 0.3118]], "relaxed_in": "r²SCAN+rVV10", "starting_structure": "a guess, made by putting other elements into another crystal's structure, and relaxing or resizing it with learned potentials"}, "values": {"electron_mass_mₑ": 1.3, "electron_masses_by_direction_mₑ": {"in the ab plane": 0.86, "along c": "over 50"}, "electron_density_of_states_mass_mₑ": 2.8, "effective_density_of_conduction_states_at_300_K_per_cm3": 1.2e+20, "conduction_bottom_at": "H", "distance_to_the_next_conduction_band_of_its_spin_eV": 0.0, "distance_to_the_conduction_bottom_of_the_other_spin_eV": 0.02, "hole_mass_mₑ": 2.2, "hole_masses_by_direction_mₑ": {"in the ab plane": 1.9, "along c": 3.4}, "hole_density_of_states_mass_mₑ": 1.4, "effective_density_of_valence_states_at_300_K_per_cm3": 4.2e+19, "valence_top_at": "Γ", "distance_to_the_next_valence_band_of_its_spin_eV": 0.0, "distance_to_the_valence_top_of_the_other_spin_eV": 0.03}, "ground_state": {"method": "r²SCAN+rVV10", "program": "dft", "energy_above_hull_meV_per_atom": 6, "magnetic_order": "ferrimagnetic", "kind_of_order_is_decided_in_this_method": false}, "notes_on_the_results": {"notes": ["Electrons, whose edge lies at H: 0.86 mₑ in the ab plane and 240 along c, with a harmonic mean of 1.29. Their density-of-states mass, that of one band with both spins which would hold as many carriers as all their valleys do, is 2.78 mₑ. At the edge's own wavevector, the next band of its spin lies 0.08 eV higher. Among the states within 0.1 eV of the edge, that vertical distance falls to zero. The other spin's edge lies about 0.02 eV higher.", "The gap of these bands, 0.27 eV, is well under HSE06's, 0.63, but HSE06 can overstate the gaps of such compounds, so either may be the nearer.", "The real crystal may be a metal, without these band edges.", "The remaining notes are on the crystal's structure and ground state.", "The crystal's relaxation moved far from the starting structure.", "The magnetic order is undecided, since the lowest states are too close to rank with confidence. Its opposed V moments are equal, as in an antiferromagnet, and it counts as ferrimagnetic only because no symmetry relates their sites.", "Calculated moments can open a gap as narrow as this crystal's in one that is really a metal, as r²SCAN's do in TaSe₂, though a real gap may also be wider."]}, "run_times": {"this_property": ["r²SCAN+rVV10 single point with band energies, 7 runs (12 atoms, 242 k-points, spin-polarised): from 14 s (bands at 1 k-point) to 72 s (bands at 320 k-points) on 16 vCPUs (AMD EPYC), summing to 4.5 min.", "BoltzTraP2, band interpolation and Boltzmann transport (12 atoms, 14 bands, 220 irreducible k-points): 24 s on 4 vCPUs (AMD EPYC).", "Together these used 73 vCPU-minutes."]}}